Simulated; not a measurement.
{"material": "I4/mmm WSi₂(001) on P2₁3 OsSi(100)", "family": "metals on semiconductors and insulators", "design": {"substrate": "OsSi", "film": "WSi2", "fit": 1}, "method": "One abrupt interface between two stoichiometric slabs in vacuum, at 0 K, with the film strained to the substrate. Indices are on the axes of each space group's standard setting. Each crystal was relaxed beforehand in r²SCAN+rVV10 in VASP. The learned potential PET-MAD ranked its faces and endings, and with D3 chose the arrangement, and but for magnetic metals and some other magnets set the film's thinning and inner displacements and each slab's far face, which DFT holds as they are. r²SCAN+rVV10 in our DFT code (PAW, 480 eV, dipole correction) relaxed up to 6 Å on each side of the interface, and the same atoms of each slab alone, for up to three pairs of endings. The values are those of the pair with the highest work of separation less the cost of its two cuts, which is the potential's less what the bare slabs gain in DFT. Band edges are those of the unstrained bulk crystals in HSE06, plus any spin–orbit shift from r²SCAN in VASP, lined up by the atoms' potentials in each slab's middle, and followed to the interface along any field there.", "check_against_measurements": {"summary": "The barriers were compared with published measurements on 249 pairs, whatever face was measured and with a pair's two barriers related by its measured gap, and were 0.45 eV off for electrons and 0.53 for holes (root mean square), with the largest misses on wide gaps. Their differences between two substrates under one metal beat predicting none, though for electrons only narrowly without the gaps of over 5 eV, but those between two metals on one substrate didn't: they were 0.44 eV off against 0.38, though 70% of those measured at 0.2 eV or more had the right sign. The works were compared with those of 62 pairs, mostly from liquid drops on ceramics or glass and then raised by 28% (the median by which the solid metals' calculated surface energies exceed their liquids' measured surface tensions), and were 0.76 J/m² too high on average, most of all on nitrides, SiC and diamond, and their differences were worse than predicting none (1.04 against 0.54 J/m²). The dipole is unchecked. Where two metals' barriers were calculated to differ by 0.65 eV or more, the measured difference was typically a third of that, so a ranking of metals is the calculation's, and may not hold in real contacts. The 25 electron barriers that were calculated at 0.6 eV or less, with 1.5 eV or more for holes, were 0.5 eV too low on average. About a fifth of the library was added after this comparison: most of its magnets, ordered alloys and semimetals, every crystal of over 24 atoms, and those with Pr, Nd or a noble gas. Eleven electron barriers with those metals, seven of them Cr's, were then 0.77 eV off, or 0.43 without Cr on BN, which was 2.2 eV too low. Three more were stopped unfinished.", "properties": {"electron barrier": {"bar": "missed, with an error in a change of substrate of 0.63 eV, against a bar of 0.40 and 1.31 for predicting no change", "least_change_taken_as_resolved": "0.65 eV"}, "hole barrier": {"bar": "missed, with an error in a change of substrate of 0.80 eV, against a bar of 0.40 and 1.71 for predicting no change", "least_change_taken_as_resolved": "0.8 eV"}}, "failed": {"a barrier's change between two metals on one substrate": "an error of 0.44 eV, against a bar of 0.40 and 0.38 for predicting no change", "work of separation": "an error in a change of 1.04 J/m², against a bar of 0.45 and 0.54 for predicting no change"}}, "known_limit": "Against measurements of liquid metals on crystals with a gap, this method's works of separation did worse than predicting no change. They are those of ideal, clean faces, and can be many times the measured ones, above all on diamond, SiC and nitrides.", "warnings": ["Nothing tests how far the two crystals would react in time, or whether this interface could be grown. Other faces, endings or oxygen contents can give very different values."], "caution": "Some of these results are doubtful; see the notes after them.", "substrate": {"formula": "OsSi", "space_group": "P2_13", "lattice_lengths_A": [4.744, 4.744, 4.744], "face": "(100)", "cells_in_the_ending": 1, "outer_planes_before_relaxing": "OsSi, OsSi at 1.1 Å, OsSi at 2.5 Å", "on_the_relaxed_bare_face": "each element's outermost atom lies at a depth of 0.0 Å for Si and 0.1 Å for Os", "hse06_gap_eV": 0.79, "r2scan_rvv10_gap_without_spin_orbit_coupling_eV": 0.62, "spin_orbit_coupling_included": true, "bare_ionisation_energy_eV": 4.99, "bare_electron_affinity_eV": 4.2}, "film": {"formula": "WSi2", "space_group": "I4/mmm", "lattice_lengths_A": [3.204, 3.204, 7.795], "face": "(001)", "cells_in_the_ending": 1, "outer_planes_before_relaxing": "Si, W at 1.3 Å, Si at 2.6 Å", "on_the_relaxed_bare_face": "each element's outermost atom lies at a depth of 0.0 Å for Si and 1.2 Å for W", "note": "The lattice lengths are the unstrained crystal's, and the bare levels the strained film's.", "bare_work_function_eV": 4.61}, "fit": "2 cells of WSi₂(001) on 1 of OsSi(100), with [1-10] along [010], in 22.5 Å² and 58 atoms; the film is strained by +4.7% and +4.7% in the plane and −1.6% along its normal", "values": {"electron_barrier_eV": 0.71, "hole_barrier_eV": 0.09, "work_of_separation_J_per_m2": 4.38, "shortest_distance_across_A": 2.28, "interface_dipole_eV": -0.29}, "standard_errors": {}, "definitions": {"electron_barrier_eV": "The substrate's conduction edge less the Fermi level.", "hole_barrier_eV": "The Fermi level less the substrate's valence edge.", "work_of_separation_J_per_m2": "The energy to part the interface into two relaxed slabs, with the film still strained.", "shortest_distance_across_A": "The shortest distance between an atom of the substrate and one of the film.", "interface_dipole_eV": "How far joining raises the film's levels against the substrate's, from where a common vacuum level puts them."}, "search": ["the learned potential PET-MAD, with D3's dispersion, relaxed 32 placings, and has a work of separation of 4.62 J/m² for this one", "OsSi ends, before relaxing and in one cell of its face, in OsSi, OsSi at 1.1 Å, OsSi at 2.5 Å", "WSi₂ ends, before relaxing and in one cell of its face, in Si, W at 1.3 Å, Si at 2.6 Å"], "other_endings": [], "bonding": "shortest distance across 2.28 Å (Si–Os, the film's atom first); contacts within 1.17 times their covalent radii and 0.7 Å of both atoms' shortest: Si–Os 13.3 per nm² at 2.28–2.53 Å, Si–Si 4.4 per nm² at 2.47 Å, W–Si 4.4 per nm² at 2.93 Å", "structure": {"cell_A": [[4.744, 0.0, 0.0], [0.0, 4.744, 0.0], [0.0, 0.0, 48.0]], "symbols": "Os Si Si Os Os Si Si Os Os Si Si Os Os Si Si Os Os Si Si Os Os Si Si Os Os Si Si Os Os Si Si Os Os Si Si Os Os Si Si Os Si W Si Si W Si Si W Si Si W Si Si W Si Si W Si", "substrate_atoms": 40, "positions_from_the_learned_potential_A": [[0.49, 1.97, 7.22], [2.91, 2.83, 7.19], [0.39, 4.32, 7.83], [2.87, 0.48, 8.07], [1.84, 2.96, 9.4], [4.3, 1.94, 9.45], [1.98, 0.44, 10.28], [4.17, 4.16, 10.46], [0.57, 1.78, 11.65], [2.78, 2.78, 11.82], [0.41, 4.34, 12.64], [2.97, 0.59, 12.82], [1.78, 2.97, 14.01], [4.34, 1.96, 14.19], [1.96, 0.41, 15.01], [4.15, 4.15, 15.19], [0.59, 1.78, 16.38], [2.78, 2.78, 16.56], [0.41, 4.34, 17.38], [2.97, 0.59, 17.57], [1.78, 2.97, 18.75], [4.34, 1.96, 18.93], [1.96, 0.41, 19.75], [4.15, 4.15, 19.94], [0.59, 1.78, 21.12], [2.78, 2.78, 21.31], [0.41, 4.34, 22.12], [2.97, 0.59, 22.31], [1.78, 2.97, 23.49], [4.34, 1.96, 23.68], [1.96, 0.41, 24.49], [4.16, 4.16, 24.66], [0.58, 1.79, 25.87], [2.78, 2.79, 26.03], [0.4, 4.32, 26.86], [2.93, 0.58, 26.98], [1.79, 2.89, 28.25], [4.33, 1.92, 28.41], [1.9, 0.5, 29.15], [4.11, 4.26, 29.37], [2.64, 3.08, 40.81], [2.64, 0.71, 39.66], [2.64, 3.08, 38.38], [2.64, 0.71, 37.11], [2.64, 3.08, 35.85], [2.64, 0.7, 34.57], [2.62, 3.05, 33.24], [2.65, 0.68, 31.99], [2.46, 2.92, 30.66], [0.27, 0.7, 40.81], [0.26, 3.08, 39.66], [0.27, 0.71, 38.38], [0.27, 3.08, 37.11], [0.27, 0.71, 35.85], [0.27, 3.08, 34.58], [0.29, 0.73, 33.34], [0.26, 3.1, 32.08], [0.32, 0.83, 30.99]], "relaxed_positions_A": [[0.49, 1.97, 7.22], [2.91, 2.83, 7.19], [0.39, 4.32, 7.83], [2.87, 0.48, 8.07], [1.84, 2.96, 9.4], [4.3, 1.94, 9.45], [1.98, 0.44, 10.28], [4.17, 4.16, 10.46], [0.57, 1.78, 11.65], [2.78, 2.78, 11.82], [0.41, 4.34, 12.64], [2.97, 0.59, 12.82], [1.78, 2.97, 14.01], [4.34, 1.96, 14.19], [1.96, 0.41, 15.01], [4.15, 4.15, 15.19], [0.59, 1.78, 16.38], [2.78, 2.78, 16.56], [0.41, 4.34, 17.38], [2.97, 0.59, 17.57], [1.78, 2.97, 18.75], [4.34, 1.96, 18.93], [1.96, 0.41, 19.75], [4.15, 4.15, 19.94], [0.59, 1.78, 21.12], [2.78, 2.78, 21.31], [0.41, 4.34, 22.12], [2.97, 0.59, 22.31], [1.78, 2.97, 23.49], [4.34, 1.96, 23.68], [1.96, 0.41, 24.5], [4.16, 4.15, 24.67], [0.59, 1.79, 25.87], [2.78, 2.8, 26.06], [0.41, 4.33, 26.88], [2.94, 0.59, 26.99], [1.77, 2.9, 28.27], [4.33, 1.92, 28.47], [1.88, 0.51, 29.18], [4.08, 4.25, 29.43], [2.61, 3.04, 40.88], [2.61, 0.67, 39.73], [2.61, 3.04, 38.45], [2.61, 0.67, 37.18], [2.61, 3.05, 35.92], [2.62, 0.67, 34.64], [2.58, 3.02, 33.31], [2.61, 0.66, 32.02], [2.43, 2.91, 30.71], [0.24, 0.67, 40.88], [0.24, 3.04, 39.73], [0.24, 0.67, 38.45], [0.24, 3.05, 37.18], [0.24, 0.68, 35.92], [0.24, 3.06, 34.65], [0.28, 0.71, 33.4], [0.25, 3.06, 32.11], [0.29, 0.79, 31.05]], "largest_force_eV_per_A": 0.033}, "notes_on_the_results": {"warnings": ["Alone, the slab of OsSi has states deep in its gap, as a face that isn't fully reconstructed does. Its bare levels, the dipole and the work may therefore be far from a real surface's, and so may the line-up where the crystals hardly bond."]}, "run_times": ["structure search with the learned potential PET-MAD and D3 (58 atoms): 114 s on 16 vCPUs (AMD EPYC).", "r²SCAN+rVV10 potentials and edges of a bulk crystal in our DFT code (8 atoms): 5 s on 16 vCPUs (AMD EPYC).", "HSE06 band edges of a bulk crystal in our DFT code (8 atoms): 7 s on 16 vCPUs (AMD EPYC).", "r²SCAN+rVV10 relaxation of a slab in our DFT code, 3 runs (18 to 58 atoms): 13 to 153 s each on 16 vCPUs (AMD EPYC, Intel Xeon).", "r²SCAN+rVV10 single point of a slab in our DFT code, 3 runs (18 to 58 atoms): 8 to 135 s each on 16 vCPUs (AMD EPYC)."]}